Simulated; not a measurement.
{"property": "how strain changes a point defect's energies", "host": "crystalline InGaZnO4 with Ga and Zn ordered", "formula": "InGaZnO4", "defect": "Li on a site of Zn paired with Li on a site of Zn", "symbol": "Li_Zn–Li_Zn", "method": "Plane-wave PAW DFT, in a supercell of 168 sites with one k-point away from Γ, Gaussian smearing of 0.01 eV and no symmetry, at 0 K and without vibrations, dispersion or spin–orbit coupling. Each charge starts from its own lowest site, structure and spin, which a search of many sites, rebonded shapes and random moves had found in r²SCAN and HSE06, without strain and with an older build. HSE06 relaxed the atoms to 0.005 eV/Å without strain, and to 0.01 at each strain of the series. DD-r²SCAN and r²SCAN each moved the atoms again, without strain. Each method has its own lattice and elastic constants, and its cutoff's middle is 510 eV in HSE06, 570 eV in DD-r²SCAN and 570 eV in r²SCAN. DD-r²SCAN is a dielectric-dependent global hybrid on r²SCAN, whose 24.7% of exact exchange is the inverse of r²SCAN's optical permittivity. Each relaxed cell was searched for lower electronic states, with an open shell's net spin held. A strained one starts from the unstrained structure and magnetic order, so another form may come lower under strain. Dipoles come from the stress less the perfect supercell's, averaged over the defect's own symmetry. Charged formation energies have Kumagai and Oba's correction, with r²SCAN's static permittivity and its slope in the strain. Their dipoles take the band edge's own slope, in place of the program's estimated offset.", "known_error": "Against measurements, and as a share of their mean size, HSE06 missed the volumes of 12 dopants in Si, Ge, GaAs and diamond by 20% on average, the pressure shifts of 16 levels in Si, Ge, GaAs and InP by 19%, and the traceless dipoles of 6 defects in Si and diamond by 26%, with every clear sign right. Most of those levels' shifts are largely the band's own. No other host was checked, and so no oxide or nitride.", "definitions": "Strain and stress are positive in tension. The conventional cell's a lies along x and its b in the plane of x and y, and tensors are listed as xx, yy, zz, yz, xz and xy. The elastic dipole is minus the formation energy's slope in the strain, with the atoms' chemical potentials fixed. The relaxation volume is that energy's slope in the pressure, where 1 Å³ is 6.24 meV/GPa. It's the crystal's change of volume at a fixed number of sites. An atom's listed neighbours are only its nearest, and may leave out bonds that are over about a tenth longer. A charged defect's values depend on where its electrons go, and have the Fermi level tied to the valence band's top unless they name the conduction band. Where a strain splits either edge, dipoles and slopes take its mean, while the series takes the highest valence state and the lowest conduction one. Under biaxial strain the crystal is a film on the named plane with a free face, and under uniaxial stress a bar along the named direction with free sides, both by linear elasticity. The values hold only for the printed form and its copies under the host's symmetry. Any form on an unlike site or along an unlike bond wasn't strained, though it can lie close in energy and have slopes of the other sign.", "notes": ["At the charge -2: In the search this pair lay above its separated parts at every Fermi level, so it isn't bound, and would last only while they can't move.", "By the search it can also take the charge 0 and +1, at which it wasn't strained.", "All the methods share a supercell and k-point that needn't have the host's symmetry. Where an unpaired electron has nearly equal orbitals to choose from, that can pick one or turn the dipole."], "host_crystal": {"space_group": "P2/m", "a_b_c_Å": {"HSE06": [5.751, 3.292, 8.862], "DD-r²SCAN": [5.718, 3.272, 8.774], "r²SCAN": [5.758, 3.296, 8.828]}, "β_in_HSE06_degrees": 103.1, "volume_per_atom_Å3": {"HSE06": 11.67, "DD-r²SCAN": 11.42, "r²SCAN": 11.65}, "bulk_modulus_GPa": {"HSE06": 171, "DD-r²SCAN": 189, "r²SCAN": 176}, "elastic_constants_in_HSE06_GPa": {"C11": 278, "C12": 146, "C13": 133, "C15": 8, "C22": 283, "C23": 132, "C25": -10, "C33": 206, "C35": 2, "C44": 73, "C46": -11, "C55": 71, "C66": 66}, "band_gap_eV": {"HSE06": 3.03, "DD-r²SCAN": 4.2, "r²SCAN": 1.79}, "gap_under_pressure_meV_per_GPa": {"HSE06": 23.1, "DD-r²SCAN": 23.0, "r²SCAN": 19.7}, "dipole_to_add_per_unit_charge_for_the_conduction_band_in_HSE06_eV": [6.1, 8.3, 1.0, 0.0, 0.0, 0.0]}, "states": [{"charge": -1, "net_spin_μB": 1, "structure_in_HSE06": {"point_group_within_0.04_Å": "m", "in_words": "One Li has 4 O at 1.95 to 2.01 Å, and lies on a site of Zn, which in the perfect crystal has 5 neighbours at a mean 2.06 Å. A second has the same distances. The largest moments, in μB, are 0.82 on O.", "nearest_atoms_Å": ["Li 0.00 -1.69 0.00", "Li 0.00 1.69 0.00", "O 0.00 1.65 -1.95", "O 0.00 -1.65 -1.96", "O -1.07 -3.29 0.46", "O -1.07 3.29 0.46", "O 1.97 1.65 0.34", "O 1.97 -1.65 0.33", "O -1.07 0.00 0.14"]}, "Bader_charges_and_volumes_in_HSE06": "Li +0.90 e and 3.0 Å³; Li +0.90 e and 3.0 Å³; the perfect host's Ga +1.99 e and 8.0 Å³; the perfect host's In +1.98 e and 11.6 Å³; the perfect host's O -1.33 e and 13.1 Å³; the perfect host's Zn +1.35 e and 9.8 Å³", "elastic_dipole_eV": {"HSE06": [-2.3, -2.9, -5.7, 0.0, 0.6, 0.0], "DD-r²SCAN": [-2.9, -3.2, -6.0, 0.0, 0.8, 0.0], "r²SCAN": [-3.2, -3.7, -7.0, 0.0, 1.1, 0.0]}, "relaxation_volume_Å3": {"HSE06": -4.0, "DD-r²SCAN": -3.8, "r²SCAN": -4.7}, "relaxation_volume_with_the_Fermi_level_at_the_conduction_band_Å3": {"HSE06": -7.7, "DD-r²SCAN": -7.5, "r²SCAN": -7.9}, "slopes_of_the_formation_energy": {"meV_per_%_of_biaxial_strain": {"(0 0 1)": {"HSE06": -22, "DD-r²SCAN": -14, "r²SCAN": -18}}, "meV_per_%_of_strain_under_uniaxial_stress": {"[1 0 0]": {"HSE06": -10, "DD-r²SCAN": -6, "r²SCAN": -8}}}}, {"charge": -2, "net_spin_μB": 0, "structure_in_HSE06": {"point_group_within_0.1_Å": "m", "in_words": "One Li has 4 O at 1.96 to 2.05 Å, and lies on a site of Zn, which in the perfect crystal has 5 neighbours at a mean 2.06 Å. A second has the same distances.", "nearest_atoms_Å": ["Li 0.00 -1.61 0.00", "Li 0.00 1.61 0.00", "O 0.06 -1.66 -1.96", "O 0.07 1.65 -1.96", "O -1.02 0.00 0.45", "O -1.02 -3.29 0.44", "O -1.02 3.29 0.45", "O 2.02 1.65 0.33", "O 2.03 -1.64 0.32"]}, "Bader_charges_and_volumes_in_HSE06": "Li +0.90 e and 3.1 Å³; Li +0.90 e and 3.1 Å³", "elastic_dipole_eV": {"HSE06": [-2.5, -0.3, -10.9, 0.0, -0.3, 0.0], "DD-r²SCAN": [-3.1, -0.7, -12.0, 0.0, -0.1, 0.0], "r²SCAN": [-3.6, -1.6, -12.3, 0.0, 0.3, 0.0]}, "relaxation_volume_Å3": {"HSE06": -6.0, "DD-r²SCAN": -5.8, "r²SCAN": -6.6}, "relaxation_volume_with_the_Fermi_level_at_the_conduction_band_Å3": {"HSE06": -13.4, "DD-r²SCAN": -13.2, "r²SCAN": -12.9}, "slopes_of_the_formation_energy": {"meV_per_%_of_biaxial_strain": {"(0 0 1)": {"HSE06": -112, "DD-r²SCAN": -110, "r²SCAN": -100}}, "meV_per_%_of_strain_under_uniaxial_stress": {"[1 0 0]": {"HSE06": -25, "DD-r²SCAN": -21, "r²SCAN": -20}}}}], "levels": [{"transition": "(-1/-2)", "above_the_valence_band_eV": {"HSE06": 1.28, "DD-r²SCAN": 1.91, "r²SCAN": 0.38}, "growth_of_its_distance_from_the_valence_band_meV_per_GPa": {"HSE06": -13, "DD-r²SCAN": -12, "r²SCAN": -12}, "growth_of_its_distance_from_the_conduction_band_meV_per_GPa": {"HSE06": 36, "DD-r²SCAN": 35, "r²SCAN": 32}}], "agreement_of_the_methods": "Each of the defect's volumes and slopes has 3 methods. Of the 10 that aren't close to zero, they agree on every sign, and their range is a median 12% of the largest size. They agree on the order of the charges' volumes.", "series_in_HSE06": {"hydrostatic_pressure": {"volume_change_%": [-1.5, 0.0, 1.5], "pressure_GPa": [2.68, 0.0, -2.45], "band_gap_eV": [3.092, 3.032, 2.974], "charge_-1": {"change_in_formation_energy_meV": [-74, 0, 53], "mean_distance_from_Li_to_its_4_nearest_O_Å": [1.965, 1.984, 2.003]}, "charge_-2": {"change_in_formation_energy_meV": [-111, 0, 84], "mean_distance_from_Li_to_its_4_nearest_O_Å": [1.976, 1.998, 2.019]}, "(-1/-2)_above_the_valence_band_eV": [1.247, 1.283, 1.314]}, "biaxial_strain_on_(0 0 1)": {"strain_%": [-2.0, -1.0, 0.0, 1.0, 2.0], "stress_GPa": [-5.47, -2.64, 0.0, 2.47, 4.77], "volume_change_per_unit_strain": 0.71, "band_gap_eV": [3.303, 3.166, 3.032, 2.904, 2.783], "rise_of_the_valence_top_beyond_its_mean_slope_meV": [0, 0, 0, -1, -5], "charge_-1": {"change_in_formation_energy_meV": [32, 20, 0, -25, -52], "mean_distance_from_Li_to_its_4_nearest_O_Å": [1.946, 1.965, 1.984, 2.002, 2.021]}, "charge_-2": {"change_in_formation_energy_meV": [181, 103, 0, -122, -252], "mean_distance_from_Li_to_its_4_nearest_O_Å": [1.961, 1.98, 1.998, 2.014, 2.032]}, "(-1/-2)_above_the_valence_band_eV": [1.432, 1.366, 1.283, 1.186, 1.083]}, "uniaxial_stress_along_[1 0 0]": {"strain_%": [-1.0, 0.0, 1.0], "stress_GPa": [-1.73, 0.0, 1.7], "volume_change_per_unit_strain": 0.24, "band_gap_eV": [3.063, 3.032, 3.002], "charge_-1": {"change_in_formation_energy_meV": [9, 0, -12], "mean_distance_from_Li_to_its_4_nearest_O_Å": [1.975, 1.984, 1.992]}, "charge_-2": {"change_in_formation_energy_meV": [22, 0, -28], "mean_distance_from_Li_to_its_4_nearest_O_Å": [1.99, 1.998, 2.005]}, "(-1/-2)_above_the_valence_band_eV": [1.296, 1.283, 1.267]}}, "run_times": ["HSE06 relaxation and search for lower states of the perfect supercell, in the DFT code (168 atoms): 39 s on one H100.", "HSE06 relaxation and search for lower states, in the DFT code, 2 runs (168 atoms): 36 to 40 s each on one H200.", "HSE06 relaxations and searches for lower states under strain of the perfect supercell, in the DFT code, 3 runs (168 atoms): 62 to 110 s each on one H200.", "HSE06 relaxations and searches for lower states under strain, in the DFT code, 2 runs (168 atoms): 192 to 282 s each on one H200.", "DD-r²SCAN relaxation and search for lower states of the perfect supercell, in the DFT code (168 atoms): 48 s on one H200.", "DD-r²SCAN relaxation and search for lower states, in the DFT code, 2 runs (168 atoms): 51 to 69 s each on one H200.", "r²SCAN relaxation and search for lower states of the perfect supercell, in the DFT code (168 atoms): 88 s on 16 vCPUs (AMD EPYC).", "r²SCAN relaxation and search for lower states, in the DFT code, 2 runs (168 atoms): 138 to 275 s each on 16 vCPUs (AMD EPYC)."]}